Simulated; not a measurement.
{"formula": "Na4Sr2GeP4", "space_group": "Cc", "property": "band gap", "method": {"name": "HSE06, without phonons or spin–orbit coupling, but for the values that name the coupling", "program": "dft", "known_error": "In our tests on 150 semiconductors to which it gave 1 to 4 eV, HSE06 missed the measured gap by 0.3 eV on average, and was up to about 1 eV too narrow in ionic ones."}, "structure": {"cell": {"a": 9.296, "b": 16.093, "c": 7.266, "beta": 90.8}, "sites": [["Na", "4a", 0, 0.0709, 0], ["Na", "4a", 0.0849, 0.4235, 0.5362], ["Na", "4a", 0.0866, 0.2353, 0.6991], ["Na", "4a", 0.301, 0.3544, 0.0238], ["Sr", "4a", 0.0056, 0.2604, 0.1966], ["Sr", "4a", 0.2892, 0.0252, 0.6933], ["Ge", "4a", 0.3004, 0.1676, 0.312], ["P", "4a", 0.006, 0.4054, 0.9198], ["P", "4a", 0.0837, 0.0968, 0.4041], ["P", "4a", 0.2908, 0.3056, 0.4118], ["P", "4a", 0.2931, 0.1629, 0.9843]], "relaxed_in": "r²SCAN+rVV10", "starting_structure": "a guess, made by putting other elements into another crystal's structure, and relaxing or resizing it with learned potentials"}, "values": {"band_gap_eV": 1.34, "gap_type": "direct", "valence_top_at": "Γ", "conduction_bottom_at": "Γ", "least_direct_gap_eV": 1.34, "band_gap_with_spin_orbit_eV": 1.34}, "ground_state": {"method": "r²SCAN+rVV10", "program": "dft", "energy_above_hull_meV_per_atom": 0, "band_gap_eV": 0.9, "magnetic_order": "none"}, "notes_on_the_results": {"notes": ["Spin–orbit coupling doesn't change the gap in r²SCAN on this structure, and so is taken not to change HSE06's."]}, "run_times": {"this_property": ["HSE06 single point with band energies (22 atoms, 36 k-points, bands at 5 k-points): 52 s on 32 vCPUs (Intel Xeon).", "r²SCAN single point (22 atoms, 24 k-points): 29 s on 4 vCPUs (Intel Xeon).", "r²SCAN single point (22 atoms, 80 k-points): 29 s on 16 vCPUs (Intel Xeon).", "r²SCAN single point with band energies, 2 runs (22 atoms, 48 k-points): 15 s (bands at 5 k-points) and 72 s (bands at 92 k-points) on 16 vCPUs (Intel Xeon).", "r²SCAN+SOC single point with band energies (22 atoms, 36 k-points, with a search for the band edges over many further k-points): 3.0 min on 16 vCPUs (Intel Xeon).", "Together these used 1.8 vCPU-hours.", "Of these, the runs added for a study of the band edges with spin–orbit coupling (methods run: r²SCAN, r²SCAN+SOC) used 81 vCPU-minutes.", "A calculation may also rest on runs that weren't added for it."]}}